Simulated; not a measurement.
{"material": "Pnma La₂TiO₅(010) on Fm-3m Cs₂TeBr₆(100)", "family": "junctions of semiconductors and insulators", "design": {"substrate": "Cs2TeBr6", "film": "La2TiO5", "fit": 1}, "method": "One abrupt interface between two stoichiometric slabs in vacuum, at 0 K, with the film strained to the substrate. Indices are on the axes of each space group's standard setting. Each crystal was relaxed beforehand in r²SCAN+rVV10 in VASP. The learned potential PET-MAD ranked its faces and endings, and with D3 chose the arrangement, and but for magnetic metals and some other magnets set the film's thinning and inner displacements and each slab's far face, which DFT holds as they are. r²SCAN+rVV10 in our DFT code (PAW, 480 eV, dipole correction) relaxed up to 6 Å on each side of the interface, and the same atoms of each slab alone, for up to three pairs of endings. The values are those of the pair with the highest work of separation less the cost of its two cuts, which is the potential's less what the bare slabs gain in DFT. Band edges are those of the unstrained bulk crystals in HSE06, plus any spin–orbit shift from r²SCAN in VASP, lined up by the atoms' potentials in each slab's middle, and followed to the interface along any field there.", "check_against_measurements": {"summary": "The valence offsets were compared with published measurements on 103 pairs, whatever face was measured, and the conduction offsets on 40, many of them derived from measured gaps. They were 0.91 and 0.93 eV off (root mean square). Half of the valence offsets were within 0.38 eV, but 19 missed by over 1 eV, and the worst by 3.9 eV. Sorted afterwards, those with a face that is said to be made neutral by a partly filled plane, or with a warning of a field, did no better than predicting no change, and those with a gap of over 6 eV were about 1.2 eV off. The work and the dipole are unchecked. About a fifth of the library was added after this comparison: most of its magnets, ordered alloys and semimetals, every crystal of over 24 atoms, and those with Pr, Nd or a noble gas.", "properties": {"valence offset": {"bar": "missed, with a mean error in a change of 0.92 eV, against a bar of 0.35 and 1.76 for predicting no change", "least_change_taken_as_resolved": "0.95 eV"}, "conduction offset": {"bar": "missed, with a mean error in a change of 0.70 eV, against a bar of 0.35 and 1.42 for predicting no change", "least_change_taken_as_resolved": "0.95 eV"}}}, "known_limit": "Our DFT code often warns that a k-mesh, which is shifted off Γ, lacks the crystal's symmetry. For 107 bulk crystals with that warning, the HSE06 gaps were within 0.1 eV of VASP's. Its effect on the slabs is untested.", "warnings": ["Only those faces of La₂TiO₅ that have small cells were tried, so it may have one of lower energy.", "Nothing tests how far the two crystals would react in time, or whether this interface could be grown. Other faces, endings or oxygen contents can give very different values."], "caution": "Some of these results are doubtful; see the notes after them.", "substrate": {"formula": "Cs2TeBr6", "space_group": "Fm-3m", "lattice_lengths_A": [10.878, 10.878, 10.878], "face": "(100)", "cells_in_the_ending": 1, "outer_planes_before_relaxing": "CsBr, TeBr₄ at 2.7 Å (the cut goes through a plane of Cs₂Br₂, and leaves it partly filled, with CsBr)", "on_the_relaxed_bare_face": "each element's outermost atom lies at a depth of 0.0 Å for Br, 0.4 Å for Cs and 2.7 Å for Te", "hse06_gap_eV": 2.44, "r2scan_rvv10_gap_without_spin_orbit_coupling_eV": 2.11, "spin_orbit_coupling_included": true, "bare_ionisation_energy_eV": 5.43, "bare_electron_affinity_eV": 3.0}, "film": {"formula": "La2TiO5", "space_group": "Pnma", "lattice_lengths_A": [10.996, 3.919, 11.378], "face": "(010)", "cells_in_the_ending": 1, "outer_planes_before_relaxing": "La₄Ti₂O₁₀, La₄Ti₂O₁₀ at 2.0 Å", "on_the_relaxed_bare_face": "each element's outermost atom lies at a depth of 0.0 Å for O, 0.2 Å for La and 0.5 Å for Ti", "note": "The lattice lengths are the unstrained crystal's, and the bare levels the strained film's.", "hse06_gap_eV": 5.09, "r2scan_rvv10_gap_without_spin_orbit_coupling_eV": 3.82, "spin_orbit_coupling_included": true, "bare_ionisation_energy_eV": 6.22, "bare_electron_affinity_eV": 1.13}, "fit": "1 cell of La₂TiO₅(010) on 2 of Cs₂TeBr₆(100), with [001] along [001], in 118.3 Å² and 232 atoms; the film is strained by −1.1% and −4.4% in the plane and +2.6% along its normal", "values": {"valence_offset_eV": -0.81, "conduction_offset_eV": 1.85, "work_of_separation_J_per_m2": 0.3, "shortest_distance_across_A": 3.0, "interface_dipole_eV": -0.02, "alignment": "straddling (type I), with the lower conduction edge in Cs₂TeBr₆ and the higher valence edge in Cs₂TeBr₆"}, "standard_errors": {}, "definitions": {"valence_offset_eV": "The film's valence edge less the substrate's.", "conduction_offset_eV": "The film's conduction edge less the substrate's.", "work_of_separation_J_per_m2": "The energy to part the interface into two relaxed slabs, with the film still strained.", "shortest_distance_across_A": "The shortest distance between an atom of the substrate and one of the film.", "interface_dipole_eV": "How far joining raises the film's levels against the substrate's, from where a common vacuum level puts them."}, "search": ["the learned potential PET-MAD, with D3's dispersion, relaxed 32 placings, and has a work of separation of 0.33 J/m² for this one", "Cs₂TeBr₆ ends, before relaxing and in one cell of its face, in CsBr, TeBr₄ at 2.7 Å (the cut goes through a plane of Cs₂Br₂, and leaves it partly filled, with CsBr)", "La₂TiO₅ ends, before relaxing and in one cell of its face, in La₄Ti₂O₁₀, La₄Ti₂O₁₀ at 2.0 Å"], "other_endings": [], "bonding": "shortest distance across 3.00 Å (O–Cs, the film's atom first); contacts within 1.17 times their covalent radii and 0.7 Å of both atoms' shortest: O–Cs 3.4 per nm² at 3.00–3.34 Å, La–Br 2.5 per nm² at 3.15–3.53 Å, Ti–Cs 0.8 per nm² at 3.70 Å", "structure": {"cell_A": [[7.692, 7.692, 0.0], [-7.692, 7.692, 0.0], [0.0, 0.0, 56.0]], "symbols": "Cs Br Te Br Br Br Br Br Cs Cs Br Te Br Br Br Br Br Cs Cs Br Te Br Br Br Br Br Cs Cs Br Te Br Br Br Br Br Cs Cs Br Te Br Br Br Br Br Cs Cs Br Te Br Br Br Br Br Cs Cs Br Te Br Br Br Br Br Cs Cs Br Te Br Br Br Br Br Cs La La La La Ti Ti O O O O O O O O O O La La La La Ti Ti O O O O O O O O O O La La La La Ti Ti O O O O O O O O O O La La La La Ti Ti O O O O O O O O O O La La La La Ti Ti O O O O O O O O O O La La La La Ti Ti O O O O O O O O O O La La La La Ti Ti O O O O O O O O O O La La La La Ti Ti O O O O O O O O O O La La La La Ti Ti O O O O O O O O O O La La La La Ti Ti O O O O O O O O O O", "substrate_atoms": 72, "positions_from_the_learned_potential_A": [[-3.85, 7.69, 6.96], [3.85, 3.85, 6.52], [-3.84, 11.54, 9.27], [1.93, 5.76, 9.33], [-1.93, 9.61, 9.32], [-5.76, 9.62, 9.33], [-1.92, 13.46, 9.32], [-3.84, 11.54, 11.97], [0.01, 3.84, 12.02], [-3.84, 7.69, 12.07], [0.0, 15.38, 12.06], [0.0, 0.0, 14.78], [-1.92, 9.61, 14.78], [1.92, 5.77, 14.78], [-1.92, 13.46, 14.78], [1.92, 1.92, 14.78], [-7.69, 7.69, 17.49], [-3.85, 7.69, 17.5], [0.0, 3.85, 17.5], [3.85, 3.85, 17.5], [3.85, 3.85, 20.22], [1.93, 5.77, 20.22], [-1.93, 9.62, 20.22], [-5.77, 9.62, 20.22], [-1.93, 13.46, 20.22], [-3.85, 11.51, 22.94], [-0.01, 3.84, 22.87], [-3.87, 7.69, 22.95], [0.0, 0.02, 23.01], [7.65, 7.7, 25.63], [-1.91, 9.59, 25.66], [1.89, 5.75, 25.5], [5.76, 5.77, 25.59], [1.88, 1.91, 25.72], [0.29, 7.58, 28.49], [0.03, 3.98, 28.13], [3.85, 7.69, 6.96], [-3.85, 3.85, 6.52], [-3.84, 3.85, 9.27], [-5.76, 5.76, 9.33], [5.76, 9.61, 9.32], [1.93, 9.62, 9.33], [-1.92, 5.76, 9.32], [-3.84, 3.85, 11.97], [0.01, 11.53, 12.02], [3.85, 7.69, 12.07], [0.0, 7.69, 12.06], [-0.0, 7.69, 14.78], [-1.92, 1.92, 14.78], [1.92, 13.46, 14.78], [-1.92, 5.77, 14.78], [1.92, 9.61, 14.78], [0.0, 7.69, 17.49], [3.85, 7.69, 17.5], [0.0, 11.54, 17.5], [3.85, 11.54, 17.5], [3.85, 11.54, 20.22], [1.93, 13.46, 20.22], [5.77, 9.62, 20.22], [1.93, 9.62, 20.22], [-1.93, 5.77, 20.22], [-3.85, 3.85, 22.94], [-0.01, 11.54, 22.88], [3.85, 7.69, 22.91], [-0.06, 7.7, 22.98], [0.0, 7.68, 25.59], [-1.93, 1.94, 25.61], [1.87, 13.47, 25.64], [-1.93, 5.78, 25.63], [1.91, 9.59, 25.55], [7.45, 7.63, 28.52], [0.05, 11.45, 28.11], [2.39, 7.48, 49.3], [-1.9, 10.79, 49.31], [-0.06, 4.47, 49.24], [1.05, 13.26, 49.26], [5.82, 9.36, 49.02], [-3.85, 7.38, 49.03], [-2.43, 3.34, 49.18], [-5.52, 7.96, 49.17], [4.72, 7.97, 49.44], [-2.44, 8.47, 49.44], [2.45, 5.0, 49.28], [0.52, 10.77, 49.24], [-0.15, 1.94, 49.46], [-4.11, 5.66, 49.48], [-1.23, 12.96, 49.23], [0.25, 6.74, 49.19], [-3.44, 4.51, 47.39], [1.01, 1.25, 47.39], [-0.99, 7.55, 47.35], [5.64, 6.47, 47.38], [0.82, 10.43, 47.42], [2.8, 4.7, 47.51], [1.66, 8.84, 47.41], [-3.29, 11.59, 47.44], [1.83, 12.02, 47.37], [1.22, 3.69, 47.36], [-3.46, 7.06, 47.25], [6.13, 8.96, 47.24], [-1.02, 10.02, 47.34], [3.16, 6.53, 47.34], [0.33, 14.39, 47.33], [-1.17, 5.16, 47.29], [2.43, 7.62, 45.31], [-2.02, 10.78, 45.32], [0.05, 4.5, 45.3], [1.01, 13.19, 45.32], [5.84, 9.31, 45.22], [-3.83, 7.33, 45.19], [-2.75, 3.13, 45.34], [-5.41, 8.15, 45.31], [4.85, 7.75, 45.29], [-2.29, 8.35, 45.3], [2.51, 4.94, 45.28], [0.57, 10.74, 45.32], [-0.04, 2.04, 45.3], [-4.19, 5.51, 45.31], [-1.37, 13.0, 45.35], [0.22, 6.91, 45.29], [-3.46, 4.43, 43.3], [0.97, 1.26, 43.29], [-1.09, 7.53, 43.29], [5.65, 6.51, 43.29], [0.85, 10.43, 43.27], [2.83, 4.72, 43.4], [1.86, 8.98, 43.29], [-3.24, 11.66, 43.31], [1.8, 12.01, 43.31], [1.31, 3.67, 43.28], [-3.53, 7.09, 43.33], [6.09, 9.03, 43.3], [-0.96, 9.96, 43.31], [3.13, 6.53, 43.28], [0.29, 14.44, 43.3], [-1.22, 5.13, 43.3], [2.43, 7.62, 41.28], [-2.0, 10.79, 41.3], [0.07, 4.52, 41.29], [1.02, 13.23, 41.29], [5.81, 9.31, 41.27], [-3.86, 7.34, 41.18], [-2.91, 3.06, 41.29], [-5.49, 8.07, 41.27], [4.87, 7.72, 41.28], [-2.34, 8.38, 41.3], [2.5, 4.97, 41.26], [0.58, 10.71, 41.3], [-0.07, 2.09, 41.28], [-4.15, 5.52, 41.3], [-1.32, 12.99, 41.29], [0.2, 6.92, 41.29], [-3.46, 4.43, 39.28], [0.97, 1.26, 39.27], [-1.09, 7.53, 39.27], [5.65, 6.51, 39.27], [0.85, 10.43, 39.24], [2.83, 4.72, 39.38], [1.86, 8.98, 39.27], [-3.24, 11.66, 39.29], [1.8, 12.01, 39.29], [1.31, 3.67, 39.26], [-3.53, 7.09, 39.31], [6.09, 9.03, 39.28], [-0.96, 9.96, 39.29], [3.13, 6.53, 39.26], [0.29, 14.44, 39.28], [-1.22, 5.13, 39.28], [2.43, 7.62, 37.26], [-2.0, 10.79, 37.28], [0.07, 4.52, 37.27], [1.02, 13.23, 37.27], [5.81, 9.31, 37.25], [-3.86, 7.34, 37.16], [-2.91, 3.06, 37.27], [-5.49, 8.07, 37.25], [4.87, 7.72, 37.26], [-2.34, 8.38, 37.28], [2.5, 4.97, 37.24], [0.58, 10.71, 37.28], [-0.07, 2.09, 37.26], [-4.15, 5.52, 37.28], [-1.32, 12.99, 37.27], [0.2, 6.92, 37.27], [-3.44, 4.46, 35.27], [0.98, 1.3, 35.25], [-1.06, 7.56, 35.21], [5.63, 6.54, 35.24], [0.82, 10.44, 35.34], [2.8, 4.71, 35.35], [1.64, 8.88, 35.23], [-3.33, 11.56, 35.25], [1.84, 11.97, 35.33], [1.24, 3.71, 35.26], [-3.53, 7.09, 35.28], [6.11, 9.0, 35.3], [-0.99, 10.02, 35.26], [3.15, 6.54, 35.23], [0.32, 14.45, 35.27], [-1.21, 5.2, 35.25], [2.44, 7.56, 33.15], [-1.97, 10.77, 33.12], [-0.07, 4.52, 33.16], [0.96, 13.33, 33.26], [5.86, 9.34, 33.12], [-3.86, 7.31, 33.08], [-2.58, 3.28, 33.27], [-5.43, 8.17, 33.17], [4.87, 7.73, 33.21], [-2.31, 8.34, 33.19], [2.45, 4.93, 33.31], [0.54, 10.88, 33.39], [-0.0, 2.06, 33.23], [-4.24, 5.46, 33.25], [-1.43, 13.0, 33.24], [0.15, 6.93, 33.09], [-3.54, 4.33, 31.36], [0.92, 1.26, 31.22], [-1.21, 7.47, 31.17], [5.59, 6.58, 31.26], [1.1, 10.45, 31.68], [2.85, 4.66, 31.53], [2.62, 9.53, 31.82], [-3.17, 11.73, 31.32], [1.66, 12.03, 31.08], [1.41, 3.64, 31.03], [-3.56, 7.0, 31.3], [6.08, 9.12, 31.33], [-0.51, 9.77, 31.15], [3.08, 6.4, 31.11], [0.1, 14.64, 31.63], [-1.42, 5.15, 31.32]], "relaxed_positions_A": [[-3.85, 7.69, 6.96], [3.85, 3.85, 6.52], [-3.84, 11.54, 9.27], [1.93, 5.76, 9.33], [-1.93, 9.61, 9.32], [-5.76, 9.62, 9.33], [-1.92, 13.46, 9.32], [-3.84, 11.54, 11.97], [0.01, 3.84, 12.02], [-3.84, 7.69, 12.07], [0.0, 15.38, 12.06], [0.0, 0.0, 14.78], [-1.92, 9.61, 14.78], [1.92, 5.77, 14.78], [-1.92, 13.46, 14.78], [1.92, 1.92, 14.78], [-7.69, 7.69, 17.49], [-3.85, 7.69, 17.5], [0.0, 3.85, 17.5], [3.85, 3.85, 17.5], [3.85, 3.85, 20.22], [1.93, 5.77, 20.22], [-1.93, 9.62, 20.22], [-5.77, 9.62, 20.22], [-1.93, 13.46, 20.22], [-3.85, 11.52, 22.93], [-0.01, 3.85, 22.95], [-3.87, 7.7, 23.03], [0.0, 0.03, 22.96], [7.63, 7.71, 25.65], [-1.91, 9.61, 25.71], [1.91, 5.76, 25.54], [5.74, 5.78, 25.62], [1.87, 1.93, 25.76], [0.4, 7.67, 28.43], [0.02, 4.03, 28.3], [3.85, 7.69, 6.96], [-3.85, 3.85, 6.52], [-3.84, 3.85, 9.27], [-5.76, 5.76, 9.33], [5.76, 9.61, 9.32], [1.93, 9.62, 9.33], [-1.92, 5.76, 9.32], [-3.84, 3.85, 11.97], [0.01, 11.53, 12.02], [3.85, 7.69, 12.07], [0.0, 7.69, 12.06], [0.0, 7.69, 14.78], [-1.92, 1.92, 14.78], [1.92, 13.46, 14.78], [-1.92, 5.77, 14.78], [1.92, 9.61, 14.78], [0.0, 7.69, 17.49], [3.85, 7.69, 17.5], [0.0, 11.54, 17.5], [3.85, 11.54, 17.5], [3.85, 11.54, 20.22], [1.93, 13.46, 20.22], [5.77, 9.62, 20.22], [1.93, 9.62, 20.22], [-1.93, 5.77, 20.22], [-3.85, 3.86, 22.93], [-0.02, 11.56, 22.96], [3.84, 7.71, 22.96], [-0.06, 7.7, 22.98], [0.02, 7.7, 25.64], [-1.93, 1.96, 25.64], [1.86, 13.47, 25.7], [-1.92, 5.79, 25.72], [1.9, 9.64, 25.58], [7.47, 7.62, 28.42], [-0.06, 11.49, 28.27], [2.41, 7.47, 49.21], [-1.88, 10.79, 49.22], [-0.04, 4.46, 49.15], [1.07, 13.25, 49.17], [5.84, 9.36, 48.93], [-3.83, 7.37, 48.94], [-2.41, 3.34, 49.09], [-5.5, 7.95, 49.08], [4.73, 7.96, 49.35], [-2.42, 8.46, 49.35], [2.47, 4.99, 49.19], [0.54, 10.76, 49.15], [-0.13, 1.93, 49.37], [-4.09, 5.65, 49.39], [-1.22, 12.95, 49.14], [0.27, 6.74, 49.1], [-3.42, 4.5, 47.3], [1.03, 1.24, 47.29], [-0.97, 7.55, 47.26], [5.66, 6.46, 47.29], [0.84, 10.43, 47.33], [2.81, 4.69, 47.41], [1.67, 8.83, 47.31], [-3.27, 11.58, 47.35], [1.85, 12.01, 47.28], [1.24, 3.68, 47.27], [-3.44, 7.05, 47.16], [6.15, 8.95, 47.15], [-1.0, 10.01, 47.24], [3.17, 6.53, 47.25], [0.35, 14.39, 47.24], [-1.16, 5.15, 47.2], [2.44, 7.61, 45.22], [-2.0, 10.77, 45.23], [0.07, 4.49, 45.21], [1.03, 13.18, 45.22], [5.86, 9.3, 45.13], [-3.81, 7.32, 45.1], [-2.73, 3.13, 45.25], [-5.39, 8.14, 45.22], [4.87, 7.75, 45.2], [-2.27, 8.35, 45.21], [2.53, 4.94, 45.19], [0.59, 10.73, 45.23], [-0.02, 2.03, 45.21], [-4.17, 5.5, 45.21], [-1.35, 12.99, 45.26], [0.24, 6.9, 45.2], [-3.44, 4.43, 43.21], [0.99, 1.25, 43.2], [-1.07, 7.53, 43.2], [5.66, 6.5, 43.2], [0.87, 10.42, 43.17], [2.85, 4.71, 43.31], [1.88, 8.97, 43.2], [-3.22, 11.65, 43.22], [1.82, 12.01, 43.22], [1.33, 3.66, 43.19], [-3.51, 7.08, 43.24], [6.1, 9.02, 43.21], [-0.94, 9.96, 43.22], [3.15, 6.52, 43.19], [0.31, 14.44, 43.21], [-1.2, 5.13, 43.21], [2.45, 7.61, 41.19], [-1.98, 10.78, 41.21], [0.08, 4.51, 41.2], [1.04, 13.22, 41.2], [5.83, 9.3, 41.18], [-3.84, 7.33, 41.09], [-2.89, 3.05, 41.2], [-5.47, 8.07, 41.18], [4.89, 7.72, 41.19], [-2.32, 8.38, 41.21], [2.52, 4.96, 41.17], [0.6, 10.7, 41.21], [-0.05, 2.08, 41.19], [-4.13, 5.52, 41.21], [-1.3, 12.98, 41.2], [0.22, 6.91, 41.2], [-3.44, 4.43, 39.19], [0.99, 1.25, 39.18], [-1.07, 7.53, 39.18], [5.66, 6.5, 39.18], [0.87, 10.42, 39.15], [2.85, 4.71, 39.28], [1.88, 8.97, 39.18], [-3.22, 11.65, 39.2], [1.82, 12.01, 39.2], [1.33, 3.66, 39.17], [-3.51, 7.08, 39.21], [6.1, 9.02, 39.19], [-0.94, 9.96, 39.2], [3.15, 6.52, 39.17], [0.31, 14.44, 39.18], [-1.2, 5.13, 39.19], [2.45, 7.61, 37.17], [-1.98, 10.78, 37.18], [0.08, 4.51, 37.18], [1.04, 13.22, 37.18], [5.83, 9.3, 37.16], [-3.84, 7.33, 37.07], [-2.89, 3.05, 37.18], [-5.47, 8.07, 37.16], [4.89, 7.72, 37.17], [-2.32, 8.38, 37.19], [2.52, 4.96, 37.15], [0.6, 10.7, 37.19], [-0.05, 2.08, 37.17], [-4.13, 5.52, 37.19], [-1.3, 12.98, 37.18], [0.22, 6.91, 37.18], [-3.41, 4.44, 35.18], [0.99, 1.28, 35.17], [-1.04, 7.57, 35.14], [5.64, 6.53, 35.17], [0.85, 10.43, 35.26], [2.82, 4.69, 35.27], [1.64, 8.84, 35.12], [-3.28, 11.57, 35.14], [1.87, 11.97, 35.22], [1.26, 3.7, 35.15], [-3.52, 7.09, 35.17], [6.12, 9.01, 35.19], [-0.97, 10.02, 35.16], [3.15, 6.51, 35.13], [0.32, 14.44, 35.17], [-1.18, 5.2, 35.13], [2.44, 7.53, 33.07], [-1.94, 10.8, 33.05], [-0.05, 4.5, 33.08], [0.99, 13.32, 33.16], [5.86, 9.33, 33.07], [-3.85, 7.31, 33.04], [-2.53, 3.3, 33.16], [-5.46, 8.11, 33.08], [4.85, 7.73, 33.15], [-2.32, 8.38, 33.11], [2.48, 4.9, 33.18], [0.55, 10.88, 33.28], [0.01, 2.05, 33.15], [-4.23, 5.45, 33.18], [-1.39, 13.03, 33.15], [0.14, 6.91, 32.99], [-3.52, 4.37, 31.26], [0.9, 1.22, 31.16], [-1.23, 7.46, 31.12], [5.59, 6.59, 31.22], [1.15, 10.42, 31.6], [2.89, 4.64, 31.41], [2.67, 9.51, 31.77], [-3.1, 11.78, 31.21], [1.73, 11.99, 30.95], [1.49, 3.58, 30.87], [-3.54, 6.96, 31.25], [6.13, 9.05, 31.26], [-0.43, 9.74, 30.99], [3.06, 6.38, 30.98], [0.16, 14.53, 31.37], [-1.36, 5.12, 31.13]], "largest_force_eV_per_A": 0.051}, "notes_on_the_results": {"warnings": ["Cs₂TeBr₆'s bare levels, and so the dipole, are those of its partly filled plane, and may be far from a real surface's. So may the line-up, where the crystals hardly bond.", "The slab of La₂TiO₅ carries a field, by which its levels are put 0.27 eV lower at the interface than in its middle. The values are less sure for that.", "In the slab of La₂TiO₅, the elements' potentials have shifted from the bulk's by amounts that differ by 0.30 eV, and their mean places its edges.", "In the joined cell, through much of the slab of La₂TiO₅, some distances between neighbours have changed by about 0.3 Å beyond any strain, so it may no longer have the structure that is named."]}, "run_times": ["structure search with the learned potential PET-MAD and D3 (232 atoms): 1,001 s on 16 vCPUs (AMD EPYC).", "r²SCAN+rVV10 potentials and edges of a bulk crystal in our DFT code, 2 runs (9 to 32 atoms): 5 to 9 s each on 16 vCPUs (AMD EPYC).", "HSE06 band edges of a bulk crystal in our DFT code (9 atoms): 14 s on 16 vCPUs (AMD EPYC).", "HSE06 band edges of a bulk crystal in our DFT code (32 atoms): 17 s on 60 vCPUs (AMD EPYC).", "r²SCAN+rVV10 relaxation of a slab in our DFT code, 3 runs (72 to 232 atoms): 51 to 3,360 s each on 16 vCPUs (AMD EPYC, Intel Xeon).", "r²SCAN+rVV10 single point of a slab in our DFT code, 3 runs (72 to 232 atoms): 55 to 332 s each on 16 vCPUs (Intel Xeon)."]}